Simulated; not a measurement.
{"formula": "ZrPtCuSi2", "space_group": "I-4m2", "property": "orbital make-up of the electronic states", "method": {"name": "r²SCAN, with Löwdin's projections of the states", "program": "our DFT code", "known_error": "In our tests on 61 crystals, our DFT code and VASP agreed within 0.05 eV on a centre and 1 point on a share nine times in ten, but another choice of orbitals often changes a share by 10 to 60% of itself, and typically moves a centre by 0.1 eV, or by 0.3 for an early metal's d and 0.7 for a metal's p."}, "notes": ["Our DFT code projects the states on free atoms' orbitals, made orthogonal by Löwdin's method, and our own script averages over energy, so counts and shares are approximate.", "A shell's centre is the mean energy of the middle 80% of its filled states, over all its element's atoms, and its marks are the means around their 10% and 90% points. Its count includes its share of the bonds, so a formally empty shell has one too.", "Energies are from the Fermi level, and states are counted down to −12 eV, or −17 for Zr 4d and Si 3p. A shell may have gaps between its marks, so its centre is a mean and needn't be a level. Weight in a distant band can pull a mark far out, and the centre too.", "Densities of states are of both spins, and are converged to about 5%, except beside narrow peaks and in dips. Those at the Fermi level are averaged over about 0.1 eV, so beside a steep edge they take in its tail.", "The rest of the states lies in shells that aren't named, such as most elements' outer s, or in no orbital, as between the atoms. Most metals' empty p shells aren't projected on, so their neighbours' counts and shares take in part of that weight.", "These states are calculated without spin–orbit coupling, which would split Pt 5d."], "structure": {"cell": {"a": 3.846, "c": 10.23}, "sites": [["Zr", "2a", 0, 0, 0], ["Pt", "2c", 0, 0.5, 0.25], ["Cu", "2d", 0, 0.5, 0.75], ["Si", "4e", 0, 0, 0.3885]], "relaxed_in": "r²SCAN", "starting_structure": "a guess, made by putting other elements into another crystal's structure, and relaxing or resizing it with learned potentials"}, "values": {"filled_shells": {"Zr 4d": {"electrons_per_atom": 3.2, "centre_eV": -2.63, "lower_mark_eV": -7.3, "upper_mark_eV": -0.5}, "Pt 5d": {"electrons_per_atom": 9.0, "centre_eV": -4.85, "lower_mark_eV": -7.0, "upper_mark_eV": -2.1}, "Cu 3d": {"electrons_per_atom": 9.7, "centre_eV": -3.82, "lower_mark_eV": -5.3, "upper_mark_eV": -2.3}, "Si 3p": {"electrons_per_atom": 3.1, "centre_eV": -4.65, "lower_mark_eV": -8.0, "upper_mark_eV": -1.3}}, "states_at_the_fermi_level_per_eV_per_atom": 0.24, "mean_states_per_eV_per_atom_in_ranges_from_the_fermi_level": {"−1.5 to 0 eV": 0.44, "−0.3 to 0 eV": 0.24, "0 to 0.3 eV": 0.27, "0 to 1.5 eV": 0.29}, "shares_at_the_fermi_level_percent": {"Zr 4d": 51, "Si 3p": 20, "Pt 5d": 12, "Cu 3d": 6, "the rest": 11}, "states_at_the_fermi_level_per_eV_per_atom_of_its_element": {"Zr 4d": 0.6, "Pt 5d": 0.14, "Cu 3d": 0.075, "Si 3p": 0.12}}, "ground_state": {"method": "r²SCAN", "program": "our DFT code", "energy_above_hull_meV_per_atom": 0, "magnetic_order": "none"}, "notes_on_the_results": {"notes": ["Within 1.5 eV of the Fermi level the density of states, per eV and atom and averaged over about 0.1 eV, is highest (0.65) at −1.20 eV. Within 1.5 eV of the Fermi level it is lowest (0.15) at +0.80 eV."]}, "run_times": {"this_property": ["Our DFT code, r²SCAN single point with density of states (5 atoms, 10×10×10 k-mesh, 18×18×18 k-mesh for the density of states): 51 s on 4 vCPUs (AMD EPYC)."]}}